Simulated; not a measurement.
{"material": "P4₁2₁2 TeO₂(100) on Pbcn MgNb₂O₆(110)", "family": "junctions of semiconductors and insulators", "design": {"substrate": "MgNb2O6", "film": "TeO2", "fit": 1}, "method": "One abrupt interface between two stoichiometric slabs in vacuum, at 0 K, with the film strained to the substrate. Indices are on the axes of each space group's standard setting. Each crystal was relaxed beforehand in r²SCAN+rVV10 in VASP. The learned potential PET-MAD ranked its faces and endings, and with D3 chose the arrangement, and but for magnetic metals and some other magnets set the film's thinning and inner displacements and each slab's far face, which DFT holds as they are. r²SCAN+rVV10 in our DFT code (PAW, 480 eV, dipole correction) relaxed up to 6 Å on each side of the interface, and the same atoms of each slab alone, for up to three pairs of endings. The values are those of the pair with the highest work of separation less the cost of its two cuts, which is the potential's less what the bare slabs gain in DFT. Band edges are those of the unstrained bulk crystals in HSE06, plus any spin–orbit shift from r²SCAN in VASP, lined up by the atoms' potentials in each slab's middle, and followed to the interface along any field there.", "check_against_measurements": {"summary": "The valence offsets were compared with published measurements on 103 pairs, whatever face was measured, and the conduction offsets on 40, many of them derived from measured gaps. They were 0.91 and 0.93 eV off (root mean square). Half of the valence offsets were within 0.38 eV, but 19 missed by over 1 eV, and the worst by 3.9 eV. Sorted afterwards, those with a face that is said to be made neutral by a partly filled plane, or with a warning of a field, did no better than predicting no change, and those with a gap of over 6 eV were about 1.2 eV off. The work and the dipole are unchecked. About a fifth of the library was added after this comparison: most of its magnets, ordered alloys and semimetals, every crystal of over 24 atoms, and those with Pr, Nd or a noble gas.", "properties": {"valence offset": {"bar": "missed, with a mean error in a change of 0.92 eV, against a bar of 0.35 and 1.76 for predicting no change", "least_change_taken_as_resolved": "0.95 eV"}, "conduction offset": {"bar": "missed, with a mean error in a change of 0.70 eV, against a bar of 0.35 and 1.42 for predicting no change", "least_change_taken_as_resolved": "0.95 eV"}}}, "warnings": ["Only those faces of MgNb₂O₆ that have small cells were tried, so it may have one of lower energy.", "Nothing tests how far the two crystals would react in time, or whether this interface could be grown. Other faces, endings or oxygen contents can give very different values."], "caution": "Some of these results are doubtful; see the notes after them.", "substrate": {"formula": "MgNb2O6", "space_group": "Pbcn", "lattice_lengths_A": [14.157, 5.684, 5.014], "face": "(110)", "cells_in_the_ending": 1, "outer_planes_before_relaxing": "O₂, Mg₂Nb₂O₂ at 0.6 Å, O₂ at 0.8 Å, O₂ at 1.4 Å", "on_the_relaxed_bare_face": "each element's outermost atom lies at a depth of 0.0 Å for O, 0.9 Å for Nb and 1.0 Å for Mg", "hse06_gap_eV": 5.18, "r2scan_rvv10_gap_without_spin_orbit_coupling_eV": 4.09, "spin_orbit_coupling_included": true, "bare_ionisation_energy_eV": 8.33, "bare_electron_affinity_eV": 3.14}, "film": {"formula": "TeO2", "space_group": "P4_12_12", "lattice_lengths_A": [4.776, 4.776, 7.6], "face": "(100)", "cells_in_the_ending": 1, "outer_planes_before_relaxing": "Te, O at 0.5 Å, O₂ at 1.1 Å, O at 1.6 Å (the cut goes through a plane of Te₂, and leaves it partly filled, with Te)", "on_the_relaxed_bare_face": "each element's outermost atom lies at a depth of 0.0 Å for Te and 0.3 Å for O", "note": "The lattice lengths are the unstrained crystal's, and the bare levels the strained film's.", "hse06_gap_eV": 4.13, "r2scan_rvv10_gap_without_spin_orbit_coupling_eV": 3.46, "spin_orbit_coupling_included": true, "bare_ionisation_energy_eV": 6.55, "bare_electron_affinity_eV": 2.43}, "fit": "2 cells of TeO₂(100) on 1 of MgNb₂O₆(110), with [010] along [001], in 76.5 Å² and 240 atoms; the film is strained by +5.0% and +0.4% in the plane and −5.1% along its normal", "values": {"valence_offset_eV": 1.23, "conduction_offset_eV": 0.17, "work_of_separation_J_per_m2": 1.12, "shortest_distance_across_A": 1.99, "interface_dipole_eV": -0.55, "alignment": "staggered (type II), with the lower conduction edge in MgNb₂O₆ and the higher valence edge in TeO₂"}, "standard_errors": {}, "definitions": {"valence_offset_eV": "The film's valence edge less the substrate's.", "conduction_offset_eV": "The film's conduction edge less the substrate's.", "work_of_separation_J_per_m2": "The energy to part the interface into two relaxed slabs, with the film still strained.", "shortest_distance_across_A": "The shortest distance between an atom of the substrate and one of the film.", "interface_dipole_eV": "How far joining raises the film's levels against the substrate's, from where a common vacuum level puts them."}, "search": ["the learned potential PET-MAD, with D3's dispersion, relaxed 32 placings, and has a work of separation of 1.15 J/m² for this one", "MgNb₂O₆ ends, before relaxing and in one cell of its face, in O₂, Mg₂Nb₂O₂ at 0.6 Å, O₂ at 0.8 Å, O₂ at 1.4 Å", "TeO₂ ends, before relaxing and in one cell of its face, in Te, O at 0.5 Å, O₂ at 1.1 Å, O at 1.6 Å (the cut goes through a plane of Te₂, and leaves it partly filled, with Te)", "TeO₂ is chiral, and the search may have laid it in either hand"], "other_endings": [], "bonding": "shortest distance across 1.99 Å (O–Nb, the film's atom first); contacts within 1.17 times their covalent radii and 0.7 Å of both atoms' shortest: O–Nb 3.9 per nm² at 1.99–2.40 Å, Te–O 2.6 per nm² at 2.15–2.21 Å", "structure": {"cell_A": [[5.014, 0.0, 0.0], [0.0, 15.255, 0.0], [0.0, 0.0, 53.76]], "symbols": "O O O O Nb Nb Mg Mg O O O O O O Nb Nb O O O O Nb Nb O O O O O O Mg Mg Nb Nb O O O O O O O O Nb Nb Mg Mg O O O O O O Nb Nb O O O O Nb Nb O O O O O O Mg Mg Nb Nb O O O O O O O O Nb Nb Mg Mg O O O O O O Nb Nb O O O O Nb Nb O O O O O O Mg Mg Nb Nb O O O O O O O O Nb Nb Mg Mg O O O O O O Nb Nb O O O O Nb Nb O O O O O O Mg Mg Nb Nb O O O O Te O O O O Te Te O O O O Te Te O O O O Te Te O O O O Te Te O O O O Te Te O O O O Te Te O O O O Te Te O O O O Te Te O O O O Te Te O O O O Te Te O O O O Te Te O O O O Te Te O O O O Te Te O O O O Te Te O O O O Te Te O O O O Te", "substrate_atoms": 144, "positions_from_the_learned_potential_A": [[2.72, 7.2, 7.14], [4.8, 14.83, 7.14], [2.23, 4.47, 7.9], [0.28, 12.09, 7.89], [3.44, 5.85, 8.08], [4.08, 13.48, 8.08], [1.29, 0.38, 8.11], [1.21, 8.01, 8.11], [2.84, 1.59, 8.02], [4.68, 9.22, 8.02], [0.29, 6.28, 8.42], [2.21, 13.91, 8.42], [2.96, 11.53, 8.97], [4.57, 3.9, 8.98], [3.64, 2.23, 9.46], [3.88, 9.86, 9.46], [0.3, 1.3, 9.58], [2.21, 8.93, 9.58], [4.78, 13.77, 9.8], [2.74, 6.15, 9.8], [1.39, 12.43, 9.67], [1.12, 4.81, 9.67], [2.07, 3.26, 10.33], [0.43, 10.89, 10.33], [4.73, 8.42, 10.67], [2.79, 0.79, 10.67], [2.07, 13.18, 11.19], [0.44, 5.56, 11.2], [3.74, 14.34, 11.46], [3.78, 6.72, 11.47], [1.31, 9.14, 11.49], [1.2, 1.51, 11.49], [2.94, 10.35, 11.59], [4.58, 2.72, 11.6], [2.08, 7.65, 12.14], [0.43, 0.02, 12.14], [2.96, 5.08, 12.49], [4.56, 12.71, 12.49], [2.1, 2.35, 12.99], [0.4, 9.98, 12.99], [3.75, 3.59, 13.12], [3.77, 11.22, 13.12], [1.25, 13.63, 13.16], [1.25, 6.0, 13.16], [2.95, 14.78, 13.31], [4.57, 7.15, 13.31], [0.36, 4.27, 13.87], [2.15, 11.9, 13.87], [2.91, 9.45, 14.29], [4.61, 1.83, 14.29], [3.75, 0.15, 14.8], [3.77, 7.78, 14.8], [0.36, 14.39, 14.87], [2.15, 6.77, 14.87], [4.65, 11.45, 14.98], [2.87, 3.82, 14.98], [1.26, 10.44, 15.06], [1.24, 2.81, 15.06], [2.1, 1.14, 15.57], [0.4, 8.76, 15.57], [4.65, 6.32, 15.99], [2.87, 13.95, 15.99], [2.07, 11.06, 16.55], [0.44, 3.44, 16.55], [3.76, 12.21, 16.7], [3.76, 4.59, 16.7], [1.26, 7.0, 16.74], [1.24, 14.63, 16.74], [2.91, 8.24, 16.87], [4.61, 0.61, 16.87], [2.07, 5.52, 17.39], [0.44, 13.14, 17.39], [2.95, 2.96, 17.75], [4.57, 10.58, 17.75], [2.1, 0.23, 18.26], [0.4, 7.86, 18.26], [3.75, 1.47, 18.39], [3.77, 9.1, 18.39], [1.25, 11.51, 18.44], [1.25, 3.89, 18.44], [2.95, 12.66, 18.58], [4.57, 5.04, 18.58], [0.36, 2.15, 19.15], [2.15, 9.78, 19.15], [2.91, 7.34, 19.57], [4.61, 14.96, 19.57], [3.75, 13.29, 20.07], [3.77, 5.66, 20.07], [0.36, 12.28, 20.15], [2.15, 4.65, 20.15], [4.65, 9.33, 20.26], [2.87, 1.71, 20.26], [1.26, 8.32, 20.34], [1.24, 0.69, 20.34], [2.1, 14.27, 20.84], [0.4, 6.65, 20.84], [4.65, 4.2, 21.26], [2.87, 11.83, 21.26], [2.07, 8.95, 21.83], [0.44, 1.32, 21.83], [3.76, 10.1, 21.97], [3.76, 2.47, 21.97], [1.26, 4.88, 22.02], [1.24, 12.51, 22.02], [2.91, 6.12, 22.14], [4.61, 13.75, 22.14], [2.08, 3.42, 22.69], [0.44, 11.04, 22.66], [2.91, 0.86, 22.99], [4.6, 8.49, 23.0], [2.0, 13.4, 23.56], [0.45, 5.77, 23.55], [3.69, 14.61, 23.59], [3.83, 6.99, 23.61], [1.25, 9.42, 23.74], [1.29, 1.81, 23.78], [2.91, 10.61, 23.88], [4.65, 2.97, 23.93], [0.15, 0.16, 24.54], [2.25, 7.73, 24.45], [2.98, 5.27, 24.86], [4.55, 12.88, 24.8], [3.69, 11.19, 25.41], [3.92, 3.67, 25.43], [0.24, 10.12, 25.44], [2.42, 2.48, 25.53], [4.74, 7.27, 25.49], [2.71, 14.82, 25.4], [1.38, 6.29, 25.64], [1.14, 13.78, 25.6], [2.06, 12.27, 26.23], [0.46, 4.72, 26.22], [4.95, 2.28, 26.69], [2.69, 9.84, 26.54], [2.19, 6.93, 27.13], [0.2, 14.51, 27.05], [3.7, 8.22, 26.84], [3.9, 0.69, 26.43], [1.62, 2.63, 27.53], [1.02, 10.4, 27.43], [2.98, 4.04, 27.44], [4.63, 11.68, 27.38], [2.38, 1.02, 27.66], [0.15, 8.93, 27.93], [3.98, 9.57, 46.62], [2.55, 0.78, 46.36], [0.86, 13.86, 45.77], [3.38, 11.15, 45.83], [0.13, 1.48, 45.18], [1.39, 15.23, 44.7], [1.68, 11.68, 44.5], [2.75, 13.09, 43.82], [4.74, 14.91, 43.42], [2.23, 10.26, 43.35], [0.24, 12.05, 43.02], [4.22, 13.48, 42.31], [3.88, 9.67, 42.17], [2.81, 0.61, 41.54], [0.94, 13.91, 41.17], [3.43, 11.08, 40.97], [0.34, 1.55, 40.66], [1.38, 0.11, 40.02], [1.7, 11.55, 39.85], [2.73, 13.0, 39.2], [4.67, 14.89, 38.89], [2.15, 10.1, 38.71], [0.22, 11.98, 38.4], [4.21, 13.44, 37.75], [3.89, 9.63, 37.58], [2.85, 0.55, 36.94], [0.94, 13.91, 36.64], [3.43, 11.08, 36.44], [0.34, 1.55, 36.13], [1.38, 0.11, 35.49], [1.7, 11.55, 35.32], [2.73, 13.0, 34.67], [4.67, 14.89, 34.36], [2.15, 10.1, 34.18], [0.28, 12.06, 33.78], [4.2, 13.49, 33.17], [3.88, 9.54, 32.94], [2.9, 0.55, 32.31], [0.81, 14.09, 32.0], [3.32, 10.8, 31.65], [0.46, 1.72, 31.57], [1.24, 0.19, 30.72], [1.77, 11.73, 30.69], [3.19, 12.97, 30.45], [4.52, 0.02, 29.69], [2.01, 10.69, 29.12], [0.85, 13.07, 29.33], [4.16, 13.62, 28.73], [3.98, 1.94, 46.62], [2.55, 8.41, 46.36], [0.86, 6.23, 45.77], [3.38, 3.52, 45.83], [0.13, 9.11, 45.18], [1.39, 7.6, 44.7], [1.68, 4.06, 44.5], [2.75, 5.46, 43.82], [4.74, 7.28, 43.42], [2.23, 2.63, 43.35], [0.24, 4.42, 43.02], [4.22, 5.85, 42.31], [3.88, 2.04, 42.17], [2.81, 8.23, 41.54], [0.94, 6.28, 41.17], [3.43, 3.45, 40.97], [0.34, 9.18, 40.66], [1.38, 7.73, 40.02], [1.7, 3.92, 39.85], [2.73, 5.37, 39.2], [4.67, 7.26, 38.89], [2.15, 2.47, 38.71], [0.22, 4.35, 38.4], [4.21, 5.82, 37.75], [3.89, 2.01, 37.58], [2.85, 8.18, 36.94], [0.94, 6.28, 36.64], [3.43, 3.45, 36.44], [0.34, 9.18, 36.13], [1.38, 7.73, 35.49], [1.7, 3.92, 35.32], [2.73, 5.37, 34.67], [4.67, 7.26, 34.36], [2.15, 2.47, 34.18], [0.22, 4.37, 33.87], [4.23, 5.83, 33.18], [3.84, 1.99, 33.01], [2.86, 8.06, 32.42], [1.06, 6.29, 32.25], [3.27, 3.4, 31.82], [0.33, 9.07, 31.5], [1.29, 7.58, 30.86], [1.55, 3.77, 30.79], [2.66, 5.2, 29.96], [4.76, 6.68, 30.02], [2.07, 2.46, 29.56], [0.26, 4.01, 29.01], [4.05, 5.42, 28.62]], "relaxed_positions_A": [[2.72, 7.2, 7.14], [4.8, 14.83, 7.14], [2.23, 4.47, 7.9], [0.28, 12.09, 7.89], [3.44, 5.85, 8.08], [4.08, 13.48, 8.08], [1.29, 0.38, 8.11], [1.21, 8.01, 8.11], [2.84, 1.59, 8.02], [4.68, 9.22, 8.02], [0.29, 6.28, 8.42], [2.21, 13.91, 8.42], [2.96, 11.53, 8.97], [4.57, 3.9, 8.98], [3.64, 2.23, 9.46], [3.88, 9.86, 9.46], [0.3, 1.3, 9.58], [2.21, 8.93, 9.58], [4.78, 13.77, 9.8], [2.74, 6.15, 9.8], [1.39, 12.43, 9.67], [1.12, 4.81, 9.67], [2.07, 3.26, 10.33], [0.43, 10.89, 10.33], [4.73, 8.42, 10.67], [2.79, 0.79, 10.67], [2.07, 13.18, 11.19], [0.44, 5.56, 11.2], [3.74, 14.34, 11.46], [3.78, 6.72, 11.47], [1.31, 9.14, 11.49], [1.2, 1.51, 11.49], [2.94, 10.35, 11.59], [4.58, 2.72, 11.6], [2.08, 7.65, 12.14], [0.43, 0.02, 12.14], [2.96, 5.08, 12.49], [4.56, 12.71, 12.49], [2.1, 2.35, 12.99], [0.4, 9.98, 12.99], [3.75, 3.59, 13.12], [3.77, 11.22, 13.12], [1.25, 13.63, 13.16], [1.25, 6.0, 13.16], [2.95, 14.78, 13.31], [4.57, 7.15, 13.31], [0.36, 4.27, 13.87], [2.15, 11.9, 13.87], [2.91, 9.45, 14.29], [4.61, 1.83, 14.29], [3.75, 0.15, 14.8], [3.77, 7.78, 14.8], [0.36, 14.39, 14.87], [2.15, 6.77, 14.87], [4.65, 11.45, 14.98], [2.87, 3.82, 14.98], [1.26, 10.44, 15.06], [1.24, 2.81, 15.06], [2.1, 1.14, 15.57], [0.4, 8.76, 15.57], [4.65, 6.32, 15.99], [2.87, 13.95, 15.99], [2.07, 11.06, 16.55], [0.44, 3.44, 16.55], [3.76, 12.21, 16.7], [3.76, 4.59, 16.7], [1.26, 7.0, 16.74], [1.24, 14.63, 16.74], [2.91, 8.24, 16.87], [4.61, 0.61, 16.87], [2.07, 5.52, 17.39], [0.44, 13.14, 17.39], [2.95, 2.96, 17.75], [4.57, 10.58, 17.75], [2.1, 0.23, 18.26], [0.4, 7.86, 18.26], [3.75, 1.47, 18.39], [3.77, 9.1, 18.39], [1.25, 11.51, 18.44], [1.25, 3.89, 18.44], [2.95, 12.66, 18.58], [4.57, 5.04, 18.58], [0.36, 2.15, 19.15], [2.15, 9.78, 19.15], [2.91, 7.34, 19.57], [4.61, 14.96, 19.57], [3.75, 13.29, 20.07], [3.77, 5.66, 20.07], [0.36, 12.28, 20.15], [2.15, 4.65, 20.15], [4.65, 9.33, 20.26], [2.87, 1.71, 20.26], [1.26, 8.32, 20.34], [1.24, 0.69, 20.34], [2.1, 14.27, 20.84], [0.4, 6.65, 20.84], [4.65, 4.2, 21.26], [2.87, 11.83, 21.26], [2.07, 8.95, 21.83], [0.44, 1.32, 21.83], [3.76, 10.1, 21.97], [3.76, 2.47, 21.97], [1.26, 4.88, 22.02], [1.24, 12.51, 22.02], [2.91, 6.12, 22.14], [4.61, 13.75, 22.14], [2.08, 3.42, 22.68], [0.44, 11.04, 22.65], [2.91, 0.85, 22.99], [4.6, 8.48, 22.99], [2.01, 13.4, 23.55], [0.45, 5.76, 23.54], [3.69, 14.6, 23.61], [3.82, 6.98, 23.63], [1.25, 9.42, 23.74], [1.29, 1.81, 23.8], [2.92, 10.61, 23.88], [4.64, 2.97, 23.92], [0.17, 0.14, 24.53], [2.24, 7.72, 24.44], [2.97, 5.27, 24.86], [4.56, 12.87, 24.81], [3.69, 11.18, 25.43], [3.91, 3.65, 25.44], [0.24, 10.12, 25.43], [2.39, 2.48, 25.52], [4.74, 7.26, 25.49], [2.72, 14.82, 25.42], [1.37, 6.27, 25.65], [1.14, 13.77, 25.62], [2.06, 12.26, 26.24], [0.44, 4.71, 26.23], [4.93, 2.28, 26.68], [2.69, 9.82, 26.54], [2.17, 6.92, 27.12], [0.22, 14.5, 27.06], [3.69, 8.2, 26.85], [3.9, 0.67, 26.48], [1.6, 2.64, 27.57], [1.02, 10.39, 27.44], [2.96, 4.03, 27.43], [4.62, 11.65, 27.37], [2.34, 1.03, 27.66], [0.16, 8.91, 27.92], [3.99, 9.55, 46.64], [2.55, 0.75, 46.37], [0.86, 13.84, 45.78], [3.39, 11.12, 45.84], [0.14, 1.46, 45.19], [1.4, 15.2, 44.71], [1.69, 11.66, 44.51], [2.75, 13.06, 43.83], [4.74, 14.89, 43.43], [2.24, 10.23, 43.36], [0.25, 12.03, 43.03], [4.23, 13.46, 42.32], [3.88, 9.64, 42.18], [2.82, 0.58, 41.55], [0.94, 13.89, 41.18], [3.44, 11.05, 40.98], [0.35, 1.53, 40.67], [1.39, 0.08, 40.03], [1.71, 11.53, 39.86], [2.74, 12.97, 39.21], [4.67, 14.87, 38.9], [2.16, 10.08, 38.72], [0.23, 11.96, 38.41], [4.22, 13.42, 37.76], [3.89, 9.61, 37.59], [2.86, 0.53, 36.96], [0.94, 13.89, 36.65], [3.44, 11.05, 36.45], [0.35, 1.53, 36.14], [1.39, 0.08, 35.5], [1.71, 11.53, 35.33], [2.74, 12.97, 34.68], [4.67, 14.87, 34.37], [2.16, 10.08, 34.19], [0.28, 12.04, 33.78], [4.2, 13.46, 33.2], [3.88, 9.54, 32.96], [2.91, 0.54, 32.32], [0.82, 14.08, 32.02], [3.33, 10.78, 31.65], [0.48, 1.71, 31.59], [1.27, 0.18, 30.77], [1.77, 11.69, 30.71], [3.18, 12.94, 30.44], [4.53, -0.01, 29.72], [2.01, 10.65, 29.15], [0.82, 13.0, 29.35], [4.16, 13.61, 28.78], [3.99, 1.92, 46.64], [2.55, 8.38, 46.37], [0.86, 6.21, 45.78], [3.39, 3.5, 45.84], [0.14, 9.08, 45.19], [1.4, 7.58, 44.71], [1.69, 4.03, 44.51], [2.75, 5.43, 43.83], [4.74, 7.26, 43.43], [2.24, 2.61, 43.36], [0.25, 4.4, 43.03], [4.23, 5.83, 42.32], [3.88, 2.02, 42.18], [2.82, 8.21, 41.55], [0.94, 6.26, 41.18], [3.44, 3.43, 40.98], [0.35, 9.16, 40.67], [1.39, 7.71, 40.03], [1.71, 3.9, 39.86], [2.74, 5.35, 39.21], [4.67, 7.24, 38.9], [2.16, 2.45, 38.72], [0.23, 4.33, 38.41], [4.22, 5.79, 37.76], [3.89, 1.98, 37.59], [2.86, 8.15, 36.96], [0.94, 6.26, 36.65], [3.44, 3.43, 36.45], [0.35, 9.16, 36.14], [1.39, 7.71, 35.5], [1.71, 3.9, 35.33], [2.74, 5.35, 34.68], [4.67, 7.24, 34.37], [2.16, 2.45, 34.19], [0.22, 4.34, 33.86], [4.23, 5.81, 33.2], [3.83, 1.97, 33.05], [2.87, 8.08, 32.42], [1.04, 6.28, 32.24], [3.28, 3.36, 31.84], [0.32, 9.05, 31.49], [1.31, 7.57, 30.88], [1.57, 3.74, 30.82], [2.67, 5.17, 29.99], [4.79, 6.67, 30.0], [2.08, 2.45, 29.57], [0.26, 3.99, 29.02], [4.06, 5.41, 28.66]], "largest_force_eV_per_A": 0.169}, "notes_on_the_results": {"warnings": ["TeO₂'s bare levels, and so the dipole, are those of its partly filled plane, and may be far from a real surface's. So may the line-up, where the crystals hardly bond.", "The joined cell has rearranged, moving an atom of O in TeO₂ by 1.2 Å, and another search could end elsewhere.", "In the joined cell, through much of the slab of TeO₂, some distances between neighbours have changed by about 0.3 Å beyond any strain, so it may no longer have the structure that is named."]}, "run_times": ["structure search with the learned potential PET-MAD and D3 (240 atoms): 523 s on 16 vCPUs (Intel Xeon).", "r²SCAN+rVV10 potentials and edges of a bulk crystal in our DFT code, 2 runs (12 to 36 atoms): 5 to 7 s each on 16 vCPUs (AMD EPYC).", "HSE06 band edges of a bulk crystal in our DFT code (36 atoms): 15 s on 60 vCPUs (AMD EPYC).", "HSE06 band edges of a bulk crystal in our DFT code (12 atoms): 10 s on 16 vCPUs (AMD EPYC).", "r²SCAN+rVV10 relaxation of a slab in our DFT code, 3 runs (96 to 240 atoms): 160 to 3,003 s each on 16 vCPUs (AMD EPYC, Intel Xeon).", "r²SCAN+rVV10 single point of a slab in our DFT code, 3 runs (96 to 240 atoms): 56 to 398 s each on 16 vCPUs (Intel Xeon)."]}